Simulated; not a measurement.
{"series": "Wet etching by H₂O₂ with NH₃, as an oxidant, with 3 further water molecules: M(OH)₂ with two M′H₃ groups, one of which leaves", "what_changes": "the elements M and M′", "about": "These values are gathered from the members' own records, and the series may have further members that aren't given here. A pair of members is compared in the methods that have both. The methods disagree on it if two put it in opposite orders, each by more than any stated margin, and it's otherwise too close to tell if one is within that margin. Signs are counted likewise. A percentage is null where the mean size is within the margin. Agreement between methods doesn't show that they're right.", "quantities": [{"quantity": "the free-energy barrier at 25 °C, in kJ/mol, as the largest rise from the separate reactants, their complex or an intermediate", "methods_and_checks": ["Each cluster is a free molecule, whose name gives the bond that breaks after a dash, or as atoms 1 and 2 of its SMILES, and one step's rate isn't a film's etch rate. The functionals' values are def2-TZVPD single points by PySCF 2.15.1, in SMD water unless another continuum is named, on B3LYP-D4's structures, which a learned potential proposed, and with B3LYP-D4's vibrations. Any CCSD(T) is Psi4 1.11's DLPNO, with MP2's correction to the basis limit and ωB97M-V's solvation. The separate reactants are the cluster alone, and the etchant with its waters, each at 1 mol/L but for water, which is pure. Every method's barrier is along the path whose top is the lowest found by ωB97M-V, though it may start from a minimum beside that path, and every method's highest free energy is on that same path, which needn't be the lowest by the other methods. These calculations missed their check against measurements. ωB97M-V's barriers are 13 kJ/mol (17%) off on average for molecules in water, and order 49 of 53 clearly different pairs rightly, but its differences are about as far off as the measured ones are large. Against films' etch rates it's 27 kJ/mol (30%) off for Si, Ge and their compounds, and 44 (54%) too low for metals' oxides. It orders only 24 of 35 clear pairs of films rightly, and wrongly makes nitride faster than silica in dilute HF, and Ge slower than Si in H₂O₂.", "In our oxidations by peroxides, ωB97M-V is on average 14 kJ/mol (about 12% of the barrier) above CCSD(T) at 100 highest saddles whose O–O is over 1.7 Å, by up to 49, but on average level with it at 292 shorter ones. So a barrier with a long O–O is probably too high, and its choice between two mechanisms with unlike O–O lengths is unreliable.", "The products' complex is the lowest oxidised form that was found, which may lie further steps beyond the last saddle.", "The etchant's parts start together, and the cost of bringing them together from a dilute bath is left out."], "members": [{"member": "Si(SiH₃)(OH)₂–SiH₃", "note": "Oxidation in several steps. Its zero leaves out the coming together of NH₃ and H₂O₂ from a dilute bath, whose free energy is +3 kJ/mol by ωB97M-V at 1 mol/L, from three waters round each.", "ωB97M-V": 50.4, "PBE0-D3(BJ)": 52.9, "r²SCAN-D4": 47.0, "LC-ωPBE-D3(BJ)": 62.1, "ωB97M-V in C-PCM": 54.6}, {"member": "Si(GeH₃)(OH)₂–GeH₃", "note": "Oxidation in several steps. Its zero leaves out the coming together of NH₃ and H₂O₂ from a dilute bath, whose free energy is +3 kJ/mol by ωB97M-V at 1 mol/L, from three waters round each.", "ωB97M-V": 42.7, "PBE0-D3(BJ)": 40.6, "r²SCAN-D4": 32.9, "LC-ωPBE-D3(BJ)": 62.5, "ωB97M-V in C-PCM": 42.8}, {"member": "Ge(SiH₃)(OH)₂–SiH₃", "note": "Oxidation in several steps. Its zero leaves out the coming together of NH₃ and H₂O₂ from a dilute bath, whose free energy is +3 kJ/mol by ωB97M-V at 1 mol/L, from three waters round each.", "ωB97M-V": 47.9, "PBE0-D3(BJ)": 52.5, "r²SCAN-D4": 35.3, "LC-ωPBE-D3(BJ)": 79.0, "ωB97M-V in C-PCM": 45.4}], "agreement": {"margin": 4.0, "all methods": {"on_each_member's_sign": {"agree": 3, "disagree": 0}, "on_each_pair's_order": {"agree": 0, "disagree": 1, "too_close_to_tell": 2}}, "PBE0-D3(BJ) against ωB97M-V": {"on_each_member's_sign": {"agree": 3, "disagree": 0}, "on_each_pair's_order": {"agree": 2, "disagree": 0, "too_close_to_tell": 1}, "mean_difference": 1.67, "mean_absolute_difference_as_percent_of_the_mean_size": 6.5, "mean_absolute_difference_in_changes_between_members_as_percent_of_their_mean_size": 87.0}, "r²SCAN-D4 against ωB97M-V": {"on_each_member's_sign": {"agree": 3, "disagree": 0}, "on_each_pair's_order": {"agree": 1, "disagree": 0, "too_close_to_tell": 2}, "mean_difference": -8.6, "mean_absolute_difference_as_percent_of_the_mean_size": 18.3, "mean_absolute_difference_in_changes_between_members_as_percent_of_their_mean_size": 119.5}, "LC-ωPBE-D3(BJ) against ωB97M-V": {"on_each_member's_sign": {"agree": 3, "disagree": 0}, "on_each_pair's_order": {"agree": 1, "disagree": 0, "too_close_to_tell": 2}, "mean_difference": 20.9, "mean_absolute_difference_as_percent_of_the_mean_size": 44.4, "mean_absolute_difference_in_changes_between_members_as_percent_of_their_mean_size": 251.9}, "ωB97M-V in C-PCM against ωB97M-V": {"on_each_member's_sign": {"agree": 3, "disagree": 0}, "on_each_pair's_order": {"agree": 1, "disagree": 0, "too_close_to_tell": 2}, "mean_difference": 0.6, "mean_absolute_difference_as_percent_of_the_mean_size": 4.8, "mean_absolute_difference_in_changes_between_members_as_percent_of_their_mean_size": 87.0}}}, {"quantity": "the path's highest free energy above the separate reactants at 25 °C, in kJ/mol", "methods_and_checks": ["Each cluster is a free molecule, whose name gives the bond that breaks after a dash, or as atoms 1 and 2 of its SMILES, and one step's rate isn't a film's etch rate. The functionals' values are def2-TZVPD single points by PySCF 2.15.1, in SMD water unless another continuum is named, on B3LYP-D4's structures, which a learned potential proposed, and with B3LYP-D4's vibrations. Any CCSD(T) is Psi4 1.11's DLPNO, with MP2's correction to the basis limit and ωB97M-V's solvation. The separate reactants are the cluster alone, and the etchant with its waters, each at 1 mol/L but for water, which is pure. Every method's barrier is along the path whose top is the lowest found by ωB97M-V, though it may start from a minimum beside that path, and every method's highest free energy is on that same path, which needn't be the lowest by the other methods. These calculations missed their check against measurements. ωB97M-V's barriers are 13 kJ/mol (17%) off on average for molecules in water, and order 49 of 53 clearly different pairs rightly, but its differences are about as far off as the measured ones are large. Against films' etch rates it's 27 kJ/mol (30%) off for Si, Ge and their compounds, and 44 (54%) too low for metals' oxides. It orders only 24 of 35 clear pairs of films rightly, and wrongly makes nitride faster than silica in dilute HF, and Ge slower than Si in H₂O₂.", "In our oxidations by peroxides, ωB97M-V is on average 14 kJ/mol (about 12% of the barrier) above CCSD(T) at 100 highest saddles whose O–O is over 1.7 Å, by up to 49, but on average level with it at 292 shorter ones. So a barrier with a long O–O is probably too high, and its choice between two mechanisms with unlike O–O lengths is unreliable.", "The products' complex is the lowest oxidised form that was found, which may lie further steps beyond the last saddle.", "The etchant's parts start together, and the cost of bringing them together from a dilute bath is left out."], "members": [{"member": "Si(SiH₃)(OH)₂–SiH₃", "ωB97M-V": 50.4, "PBE0-D3(BJ)": 52.9, "r²SCAN-D4": 47.0, "LC-ωPBE-D3(BJ)": 62.1, "ωB97M-V in C-PCM": 54.6}, {"member": "Si(GeH₃)(OH)₂–GeH₃", "ωB97M-V": 42.7, "PBE0-D3(BJ)": 40.6, "r²SCAN-D4": 32.9, "LC-ωPBE-D3(BJ)": 62.5, "ωB97M-V in C-PCM": 42.8}, {"member": "Ge(SiH₃)(OH)₂–SiH₃", "ωB97M-V": 47.9, "PBE0-D3(BJ)": 52.5, "r²SCAN-D4": 35.3, "LC-ωPBE-D3(BJ)": 79.0, "ωB97M-V in C-PCM": 45.4}], "agreement": {"margin": 4.0, "all methods": {"on_each_member's_sign": {"agree": 3, "disagree": 0}, "on_each_pair's_order": {"agree": 0, "disagree": 1, "too_close_to_tell": 2}}, "PBE0-D3(BJ) against ωB97M-V": {"on_each_member's_sign": {"agree": 3, "disagree": 0}, "on_each_pair's_order": {"agree": 2, "disagree": 0, "too_close_to_tell": 1}, "mean_difference": 1.67, "mean_absolute_difference_as_percent_of_the_mean_size": 6.5, "mean_absolute_difference_in_changes_between_members_as_percent_of_their_mean_size": 87.0}, "r²SCAN-D4 against ωB97M-V": {"on_each_member's_sign": {"agree": 3, "disagree": 0}, "on_each_pair's_order": {"agree": 1, "disagree": 0, "too_close_to_tell": 2}, "mean_difference": -8.6, "mean_absolute_difference_as_percent_of_the_mean_size": 18.3, "mean_absolute_difference_in_changes_between_members_as_percent_of_their_mean_size": 119.5}, "LC-ωPBE-D3(BJ) against ωB97M-V": {"on_each_member's_sign": {"agree": 3, "disagree": 0}, "on_each_pair's_order": {"agree": 1, "disagree": 0, "too_close_to_tell": 2}, "mean_difference": 20.9, "mean_absolute_difference_as_percent_of_the_mean_size": 44.4, "mean_absolute_difference_in_changes_between_members_as_percent_of_their_mean_size": 251.9}, "ωB97M-V in C-PCM against ωB97M-V": {"on_each_member's_sign": {"agree": 3, "disagree": 0}, "on_each_pair's_order": {"agree": 1, "disagree": 0, "too_close_to_tell": 2}, "mean_difference": 0.6, "mean_absolute_difference_as_percent_of_the_mean_size": 4.8, "mean_absolute_difference_in_changes_between_members_as_percent_of_their_mean_size": 87.0}}}]}